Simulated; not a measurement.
{"formula": "TlAtO3", "space_group": "R3m", "property": "effective masses", "method": {"name": "r²SCAN without spin–orbit coupling or phonons, as the bare bands' conductivity masses, averaged over each edge's carriers at 300 K", "program": "The DFT code and BoltzTraP2 26.3.1"}, "notes": ["A carrier's mass is the harmonic mean over directions.", "The distance to the next band is the least at one k-point, among the states within 0.1 eV of the edge.", "Spin–orbit coupling on its heavy atoms can change the masses markedly.", "Coordinates of k are in the reciprocal axes of the conventional cell.", "The remaining notes are on the crystal's structure and ground state.", "Nearly all the compounds of At from which the hull is built are copies of like elements' compounds, so a missing competing phase is likelier than usual.", "Spin–orbit coupling, left out unless a result names it, is strong in At. In our r²SCAN tests it raised four astatides' formation energies by 0.2 eV per At atom, lowered KAtF₄'s by as much, and narrowed the astatides' gaps by up to 0.9 eV.", "The gap in r²SCAN is typically 20 to 30% too narrow, by our tests.", "With spin–orbit coupling a gap in r²SCAN is usually too narrow, so it needn't be nearer the real one than the gap without."], "caution": "Some of these results are doubtful; see the notes after them.", "values": {"electron_mass_mₑ": 0.39, "electron_masses_by_direction_mₑ": {"in the ab plane": 0.4, "along c": 0.37}, "electron_density_of_states_mass_mₑ": 0.66, "effective_density_of_conduction_states_at_300_K_per_cm3": 1.3e+19, "conduction_bottom_at": "zone-boundary point k = (0, 0, 1.5)", "distance_to_the_next_conduction_band_eV": 0.0, "hole_mass_mₑ": 0.42, "hole_masses_by_direction_mₑ": {"in the ab plane": 0.49, "along c": 0.33}, "hole_density_of_states_mass_mₑ": 0.41, "effective_density_of_valence_states_at_300_K_per_cm3": 6.5e+18, "valence_top_at": "zone-boundary point k = (0, 0, 1.5)", "distance_to_the_next_valence_band_eV": 0.91}, "structure": {"cell": {"a": 6.25, "c": 7.759}, "sites": [["Tl", "3a", 0, 0, 0], ["At", "3a", 0, 0, 0.4988], ["O", "9b", 0.1777, 0.8223, 0.2949]], "relaxed_in": "r²SCAN", "starting_structure": "a guess, made by putting other elements into another crystal's structure, with its cell estimated from like compounds, by learned potentials and a fit to DFT's volumes"}, "ground_state": {"method": "r²SCAN", "program": "dft", "energy_above_hull_meV_per_atom": 10, "magnetic_order": "none"}, "notes_on_the_results": {"notes": ["Two bands meet at the conduction bottom, to within 5 meV."], "on_the_method": {"known_error": "Spin–orbit coupling takes much of this crystal's gap, so these masses can be far off, which our tests don't cover."}}, "run_times": {"this_property": ["r²SCAN single point with band energies, 6 runs (5 atoms, 108 k-points): from 13 s (bands at 111 k-points) to 39 s (bands at 320 k-points) on 4 vCPUs (Intel Xeon), summing to 2.5 min.", "BoltzTraP2, band interpolation and Boltzmann transport (5 atoms, 3 bands, 596 irreducible k-points): 38 s on 4 vCPUs (AMD EPYC).", "Together these used 12 vCPU-minutes."]}}